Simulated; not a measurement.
{"material": "F-43m AlAs(110) on P2₁/c XeF₄(10-2)", "family": "junctions of semiconductors and insulators", "design": {"substrate": "XeF4", "film": "AlAs", "fit": 1}, "method": "One abrupt interface between two stoichiometric slabs in vacuum, at 0 K, with the film strained to the substrate. Indices are on the axes of each space group's standard setting. Each crystal was relaxed beforehand in r²SCAN+rVV10 in VASP. The learned potential PET-MAD ranked its faces and endings, and with D3 chose the arrangement, and but for magnetic metals and some other magnets set the film's thinning and inner displacements and each slab's far face, which DFT holds as they are. r²SCAN+rVV10 in our DFT code (PAW, 480 eV, dipole correction) relaxed up to 6 Å on each side of the interface, and the same atoms of each slab alone, for up to three pairs of endings. The values are those of the pair with the highest work of separation less the cost of its two cuts, which is the potential's less what the bare slabs gain in DFT. Band edges are those of the unstrained bulk crystals in HSE06, plus any spin–orbit shift from r²SCAN in VASP, lined up by the atoms' potentials in each slab's middle, and followed to the interface along any field there.", "check_against_measurements": {"summary": "The valence offsets were compared with published measurements on 103 pairs, whatever face was measured, and the conduction offsets on 40, many of them derived from measured gaps. They were 0.91 and 0.93 eV off (root mean square). Half of the valence offsets were within 0.38 eV, but 19 missed by over 1 eV, and the worst by 3.9 eV. Sorted afterwards, those with a face that is said to be made neutral by a partly filled plane, or with a warning of a field, did no better than predicting no change, and those with a gap of over 6 eV were about 1.2 eV off. The work and the dipole are unchecked. About a fifth of the library was added after this comparison: most of its magnets, ordered alloys and semimetals, every crystal of over 24 atoms, and those with Pr, Nd or a noble gas.", "properties": {"valence offset": {"bar": "missed, with a mean error in a change of 0.92 eV, against a bar of 0.35 and 1.76 for predicting no change", "least_change_taken_as_resolved": "0.95 eV"}, "conduction offset": {"bar": "missed, with a mean error in a change of 0.70 eV, against a bar of 0.35 and 1.42 for predicting no change", "least_change_taken_as_resolved": "0.95 eV"}}}, "known_limit": "Our DFT code often warns that a k-mesh, which is shifted off Γ, lacks the crystal's symmetry. For 107 bulk crystals with that warning, the HSE06 gaps were within 0.1 eV of VASP's. Its effect on the slabs is untested.", "warnings": ["Nothing tests how far the two crystals would react in time, or whether this interface could be grown. Other faces, endings or oxygen contents can give very different values."], "caution": "Some of these results are doubtful; see the notes after them.", "substrate": {"formula": "XeF4", "space_group": "P2_1/c", "lattice_lengths_A": [4.811, 5.646, 6.76], "face": "(10-2)", "cells_in_the_ending": 1, "outer_planes_before_relaxing": "F₂, F₂ at 1.4 Å, Xe₂ at 1.9 Å, F₂ at 2.3 Å", "on_the_relaxed_bare_face": "each element's outermost atom lies at a depth of 0.0 Å for F and 1.9 Å for Xe", "hse06_gap_eV": 4.65, "r2scan_rvv10_gap_without_spin_orbit_coupling_eV": 3.49, "spin_orbit_coupling_included": true, "bare_ionisation_energy_eV": 9.93, "bare_electron_affinity_eV": 5.28}, "film": {"formula": "AlAs", "space_group": "F-43m", "lattice_lengths_A": [5.667, 5.667, 5.667], "face": "(110)", "cells_in_the_ending": 1, "outer_planes_before_relaxing": "AlAs, AlAs at 2.0 Å", "on_the_relaxed_bare_face": "each element's outermost atom lies at a depth of 0.0 Å for As and 0.7 Å for Al", "note": "The lattice lengths are the unstrained crystal's, and the bare levels the strained film's.", "hse06_gap_eV": 1.98, "r2scan_rvv10_gap_without_spin_orbit_coupling_eV": 1.76, "spin_orbit_coupling_included": true, "bare_ionisation_energy_eV": 5.77, "bare_electron_affinity_eV": 3.8}, "fit": "2 cells of AlAs(110) on 1 of XeF₄(10-2), with [001] along [010], in 46.2 Å² and 96 atoms; the film is strained by +2.1% and −0.4% in the plane and −0.2% along its normal", "values": {"valence_offset_eV": 0.2, "conduction_offset_eV": -2.47, "work_of_separation_J_per_m2": 6.5, "shortest_distance_across_A": 1.62, "interface_dipole_eV": -3.95, "alignment": "straddling (type I), with the lower conduction edge in AlAs and the higher valence edge in AlAs"}, "standard_errors": {}, "definitions": {"valence_offset_eV": "The film's valence edge less the substrate's.", "conduction_offset_eV": "The film's conduction edge less the substrate's.", "work_of_separation_J_per_m2": "The energy to part the interface into two relaxed slabs, with the film still strained.", "shortest_distance_across_A": "The shortest distance between an atom of the substrate and one of the film.", "interface_dipole_eV": "How far joining raises the film's levels against the substrate's, from where a common vacuum level puts them."}, "search": ["the learned potential PET-MAD, with D3's dispersion, relaxed 32 placings, and has a work of separation of 5.79 J/m² for this one", "XeF₄ ends, before relaxing and in one cell of its face, in F₂, F₂ at 1.4 Å, Xe₂ at 1.9 Å, F₂ at 2.3 Å", "AlAs ends, before relaxing and in one cell of its face, in AlAs, AlAs at 2.0 Å"], "other_endings": [], "bonding": "shortest distance across 1.62 Å (Al–F, the film's atom first); contacts within 1.17 times their covalent radii and 0.7 Å of both atoms' shortest: Al–F 19.5 per nm² at 1.62–1.89 Å", "structure": {"cell_A": [[5.646, 0.0, 0.0], [0.0, 8.183, 0.0], [0.0, 0.0, 51.2]], "symbols": "F F F F Xe Xe F F F F F F F F Xe Xe F F F F F F F F Xe Xe F F F F F F F F Xe Xe F F F F F F F F Xe Xe F F F F F F F F Xe Xe F F F F Al As Al As Al As Al As Al As Al As Al As Al As Al As Al As Al As Al As Al As Al As Al As Al As Al As Al As", "substrate_atoms": 60, "positions_from_the_learned_potential_A": [[2.79, 3.12, 6.7], [5.57, 7.16, 6.68], [4.87, 4.94, 8.21], [3.55, 0.88, 8.17], [2.78, 2.65, 8.6], [5.63, 6.73, 8.59], [0.73, 0.34, 8.96], [2.03, 4.43, 9.01], [2.9, 6.92, 10.11], [5.54, 2.8, 10.1], [2.75, 2.18, 10.53], [0.06, 6.29, 10.52], [4.85, 0.58, 11.64], [3.62, 4.68, 11.62], [2.81, 6.43, 12.04], [5.65, 2.34, 12.04], [0.8, 4.1, 12.43], [2.0, 0.0, 12.44], [2.94, 2.45, 13.53], [5.53, 6.54, 13.53], [2.71, 5.93, 13.95], [0.11, 1.84, 13.95], [4.75, 4.24, 14.93], [3.72, 0.15, 14.93], [2.82, 1.84, 15.4], [0.0, 5.93, 15.4], [0.89, 7.62, 15.87], [1.93, 3.53, 15.87], [2.94, 5.93, 16.85], [5.53, 1.84, 16.85], [2.71, 1.23, 17.28], [0.11, 5.32, 17.28], [4.75, 7.72, 18.26], [3.72, 3.62, 18.26], [2.82, 5.32, 18.73], [0.0, 1.23, 18.73], [0.89, 2.92, 19.2], [1.93, 7.01, 19.2], [2.94, 1.22, 20.18], [5.53, 5.31, 20.18], [2.71, 4.71, 20.6], [0.11, 0.62, 20.6], [4.98, 3.0, 21.71], [3.59, 7.11, 21.68], [2.98, 0.8, 22.12], [5.57, 4.87, 22.07], [0.56, 6.73, 22.32], [2.34, 2.59, 22.58], [2.53, 5.26, 23.76], [0.43, 0.82, 24.12], [3.05, 0.31, 24.05], [5.5, 4.58, 24.05], [5.6, 5.49, 26.82], [4.68, 2.46, 25.74], [2.81, 4.74, 25.89], [0.33, 7.41, 25.23], [0.91, 1.23, 27.23], [4.05, 7.21, 28.03], [1.05, 7.14, 28.65], [0.71, 3.44, 28.18], [3.52, 1.42, 43.85], [2.38, 3.46, 44.52], [1.13, 3.46, 42.41], [5.38, 1.42, 42.3], [3.93, 1.42, 40.3], [2.52, 3.47, 40.34], [1.12, 3.46, 38.32], [5.37, 1.42, 38.32], [3.94, 1.42, 36.33], [2.55, 3.46, 36.32], [1.12, 3.46, 34.33], [5.37, 1.42, 34.32], [3.96, 1.51, 32.39], [2.54, 3.5, 32.28], [1.35, 3.54, 30.02], [5.44, 1.59, 30.48], [5.24, 2.32, 27.27], [3.34, 4.3, 28.61], [3.52, 5.51, 43.85], [2.38, 7.55, 44.52], [1.13, 7.55, 42.41], [5.38, 5.51, 42.3], [3.93, 5.51, 40.3], [2.52, 7.56, 40.34], [1.12, 7.56, 38.32], [5.37, 5.51, 38.32], [3.94, 5.51, 36.33], [2.55, 7.56, 36.32], [1.12, 7.56, 34.33], [5.37, 5.51, 34.32], [3.89, 5.55, 32.39], [2.61, 7.66, 32.28], [0.98, 7.6, 30.4], [5.58, 5.37, 30.72], [5.21, 6.1, 28.37], [3.55, 1.74, 28.87]], "relaxed_positions_A": [[2.79, 3.12, 6.7], [5.57, 7.16, 6.68], [4.87, 4.94, 8.21], [3.55, 0.88, 8.17], [2.78, 2.65, 8.6], [5.63, 6.73, 8.59], [0.73, 0.34, 8.96], [2.03, 4.43, 9.01], [2.9, 6.92, 10.11], [5.54, 2.8, 10.1], [2.75, 2.18, 10.53], [0.06, 6.29, 10.52], [4.85, 0.58, 11.64], [3.62, 4.68, 11.62], [2.81, 6.43, 12.04], [5.65, 2.34, 12.04], [0.8, 4.1, 12.43], [2.0, 0.0, 12.44], [2.94, 2.45, 13.53], [5.53, 6.54, 13.53], [2.71, 5.93, 13.95], [0.11, 1.84, 13.95], [4.75, 4.24, 14.93], [3.72, 0.15, 14.93], [2.82, 1.84, 15.4], [0.0, 5.93, 15.4], [0.89, 7.62, 15.87], [1.93, 3.53, 15.87], [2.94, 5.93, 16.85], [5.53, 1.84, 16.85], [2.71, 1.23, 17.28], [0.11, 5.32, 17.28], [4.75, 7.72, 18.26], [3.72, 3.62, 18.26], [2.82, 5.32, 18.73], [0.0, 1.23, 18.73], [0.89, 2.92, 19.2], [1.93, 7.01, 19.2], [2.94, 1.22, 20.18], [5.53, 5.31, 20.18], [2.71, 4.71, 20.6], [0.11, 0.62, 20.6], [4.76, 3.09, 21.56], [3.61, 7.21, 21.76], [2.86, 0.8, 22.11], [5.64, 4.75, 22.05], [0.9, 6.46, 22.42], [2.07, 2.55, 22.5], [3.06, 5.19, 24.21], [-0.53, 0.88, 23.21], [2.65, 0.39, 24.04], [5.78, 4.31, 23.97], [6.28, 5.39, 27.61], [5.78, 2.73, 26.14], [3.28, 4.66, 26.28], [-0.07, 7.48, 25.13], [0.99, 0.61, 27.62], [4.64, 7.32, 28.49], [1.57, 7.11, 29.19], [1.1, 3.02, 28.72], [3.46, 1.12, 44.29], [2.32, 3.16, 44.96], [1.07, 3.16, 42.84], [5.32, 1.12, 42.74], [3.87, 1.12, 40.74], [2.46, 3.17, 40.78], [1.06, 3.16, 38.76], [5.31, 1.12, 38.76], [3.88, 1.12, 36.76], [2.49, 3.16, 36.76], [1.06, 3.16, 34.76], [5.31, 1.12, 34.76], [3.87, 1.14, 32.78], [2.48, 3.16, 32.77], [1.38, 3.35, 30.53], [5.45, 1.34, 30.91], [5.72, 2.11, 27.64], [3.51, 4.29, 29.31], [3.46, 5.21, 44.29], [2.32, 7.25, 44.96], [1.07, 7.25, 42.84], [5.32, 5.21, 42.74], [3.87, 5.21, 40.74], [2.46, 7.26, 40.78], [1.06, 7.26, 38.76], [5.31, 5.21, 38.76], [3.88, 5.21, 36.76], [2.49, 7.26, 36.76], [1.06, 7.26, 34.76], [5.31, 5.21, 34.76], [3.85, 5.18, 32.81], [2.44, 7.25, 32.66], [0.8, 7.27, 30.76], [5.29, 5.08, 30.85], [6.08, 7.04, 27.68], [3.83, 1.79, 29.12]], "largest_force_eV_per_A": 0.059}, "notes_on_the_results": {"warnings": ["The joined cell has next to no gap in r²SCAN, so the offsets depend on how the states there are filled.", "The joined cell has rearranged, moving an atom of F in XeF₄ by 4.3 Å and an atom of Al in AlAs by 3.1 Å, and another search could end elsewhere.", "The crystals have begun to react or mix, and the values include that. These atoms have lost at least half of their shortest bonds to their own crystal, and are bonded to the other: 6 F of XeF₄ (from Xe to Al), 1 Xe of XeF₄ (from F to Al) and 2 Al of AlAs (from As to F)."]}, "run_times": ["structure search with the learned potential PET-MAD and D3 (96 atoms): 369 s on 16 vCPUs (AMD EPYC).", "r²SCAN+rVV10 potentials and edges of a bulk crystal in our DFT code, 2 runs (2 to 10 atoms): 4 to 11 s each on 16 vCPUs (AMD EPYC).", "HSE06 band edges of a bulk crystal in our DFT code, 2 runs (2 to 10 atoms): 6 to 10 s each on 16 vCPUs (AMD EPYC).", "r²SCAN+rVV10 relaxation of a slab in our DFT code, 4 runs (36 to 96 atoms): 22 to 984 s each on 16 vCPUs (AMD EPYC, Intel Xeon).", "r²SCAN+rVV10 single point of a slab in our DFT code, 3 runs (36 to 96 atoms): 18 to 231 s each on 16 vCPUs (AMD EPYC, Intel Xeon)."]}